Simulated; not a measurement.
{"series": "Wet etching by HF₂⁻, with 1 further water molecule: Si–NHSiH₃, with NH₂ or F on the centre", "what_changes": "the number of F groups on the centre", "about": "These values are gathered from the members' own records, and the series may have further members that aren't given here. A pair of members is compared in the methods that have both. The methods disagree on it if two put it in opposite orders, each by more than any stated margin, and it's otherwise too close to tell if one is within that margin. Signs are counted likewise. A percentage is null where the mean size is within the margin. Agreement between methods doesn't show that they're right.", "quantities": [{"quantity": "the free-energy barrier at 25 °C, in kJ/mol, as the largest rise from the separate reactants, their complex or an intermediate", "methods_and_checks": ["Each cluster is a free molecule, whose name gives the bond that breaks after a dash, or as atoms 1 and 2 of its SMILES, and one step's rate isn't a film's etch rate. The functionals' values are def2-TZVPD single points by PySCF 2.15.1, in SMD water unless another continuum is named, on B3LYP-D4's structures, which a learned potential proposed, and with B3LYP-D4's vibrations. Any CCSD(T) is Psi4 1.11's DLPNO, with MP2's correction to the basis limit and ωB97M-V's solvation. The separate reactants are the cluster alone, and the etchant with its waters, each at 1 mol/L but for water, which is pure. Every method's barrier is along the path whose top is the lowest found by ωB97M-V, though it may start from a minimum beside that path, and every method's highest free energy is on that same path, which needn't be the lowest by the other methods. These calculations missed their check against measurements. ωB97M-V's barriers are 13 kJ/mol (17%) off on average for molecules in water, and order 49 of 53 clearly different pairs rightly, but its differences are about as far off as the measured ones are large. Against films' etch rates it's 27 kJ/mol (30%) off for Si, Ge and their compounds, and 44 (54%) too low for metals' oxides. It orders only 24 of 35 clear pairs of films rightly, and wrongly makes nitride faster than silica in dilute HF, and Ge slower than Si in H₂O₂.", "The continuum alone hydrates a small ion too weakly, so with few waters the separate reactants lie too high, by tens of kJ/mol where there are none, and the levels above them are too low. The barrier can still be much higher, with so little water to carry a proton or hydrate the group that leaves."]}, {"quantity": "the path's highest free energy above the separate reactants at 25 °C, in kJ/mol", "methods_and_checks": ["Each cluster is a free molecule, whose name gives the bond that breaks after a dash, or as atoms 1 and 2 of its SMILES, and one step's rate isn't a film's etch rate. The functionals' values are def2-TZVPD single points by PySCF 2.15.1, in SMD water unless another continuum is named, on B3LYP-D4's structures, which a learned potential proposed, and with B3LYP-D4's vibrations. Any CCSD(T) is Psi4 1.11's DLPNO, with MP2's correction to the basis limit and ωB97M-V's solvation. The separate reactants are the cluster alone, and the etchant with its waters, each at 1 mol/L but for water, which is pure. Every method's barrier is along the path whose top is the lowest found by ωB97M-V, though it may start from a minimum beside that path, and every method's highest free energy is on that same path, which needn't be the lowest by the other methods. These calculations missed their check against measurements. ωB97M-V's barriers are 13 kJ/mol (17%) off on average for molecules in water, and order 49 of 53 clearly different pairs rightly, but its differences are about as far off as the measured ones are large. Against films' etch rates it's 27 kJ/mol (30%) off for Si, Ge and their compounds, and 44 (54%) too low for metals' oxides. It orders only 24 of 35 clear pairs of films rightly, and wrongly makes nitride faster than silica in dilute HF, and Ge slower than Si in H₂O₂.", "The continuum alone hydrates a small ion too weakly, so with few waters the separate reactants lie too high, by tens of kJ/mol where there are none, and the levels above them are too low. The barrier can still be much higher, with so little water to carry a proton or hydrate the group that leaves."], "members": [{"member": "Si(NH₂)₂F–NHSiH₃", "ωB97M-V": 40.3, "PBE0-D3(BJ)": 45.9, "r²SCAN-D4": 36.1, "LC-ωPBE-D3(BJ)": 49.0, "CCSD(T)": 45.2, "ωB97M-V in C-PCM": 44.8}, {"member": "SiF₃–NHSiH₃", "ωB97M-V": 24.0, "PBE0-D3(BJ)": 24.6, "r²SCAN-D4": 19.9, "LC-ωPBE-D3(BJ)": 27.2, "CCSD(T)": 26.4, "ωB97M-V in C-PCM": 26.8}], "agreement": {"margin": 4.0, "all methods": {"on_each_member's_sign": {"agree": 2, "disagree": 0}, "on_each_pair's_order": {"agree": 1, "disagree": 0}}, "PBE0-D3(BJ) against ωB97M-V": {"on_each_member's_sign": {"agree": 2, "disagree": 0}, "on_each_pair's_order": {"agree": 1, "disagree": 0}, "mean_difference": 3.1, "mean_absolute_difference_as_percent_of_the_mean_size": 9.6, "mean_absolute_difference_in_changes_between_members_as_percent_of_their_mean_size": 30.7}, "r²SCAN-D4 against ωB97M-V": {"on_each_member's_sign": {"agree": 2, "disagree": 0}, "on_each_pair's_order": {"agree": 1, "disagree": 0}, "mean_difference": -4.15, "mean_absolute_difference_as_percent_of_the_mean_size": 12.9, "mean_absolute_difference_in_changes_between_members_as_percent_of_their_mean_size": 0.6}, "LC-ωPBE-D3(BJ) against ωB97M-V": {"on_each_member's_sign": {"agree": 2, "disagree": 0}, "on_each_pair's_order": {"agree": 1, "disagree": 0}, "mean_difference": 5.95, "mean_absolute_difference_as_percent_of_the_mean_size": 18.5, "mean_absolute_difference_in_changes_between_members_as_percent_of_their_mean_size": 33.7}, "CCSD(T) against ωB97M-V": {"on_each_member's_sign": {"agree": 2, "disagree": 0}, "on_each_pair's_order": {"agree": 1, "disagree": 0}, "mean_difference": 3.65, "mean_absolute_difference_as_percent_of_the_mean_size": 11.4, "mean_absolute_difference_in_changes_between_members_as_percent_of_their_mean_size": 15.3}, "ωB97M-V in C-PCM against ωB97M-V": {"on_each_member's_sign": {"agree": 2, "disagree": 0}, "on_each_pair's_order": {"agree": 1, "disagree": 0}, "mean_difference": 3.65, "mean_absolute_difference_as_percent_of_the_mean_size": 11.4, "mean_absolute_difference_in_changes_between_members_as_percent_of_their_mean_size": 10.4}}}]}